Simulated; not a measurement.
{"formula": "CaBiO(PO4)", "space_group": "P-1", "property": "elastic stiffness", "method": {"name": "r²SCAN, from the stresses under strains of about 1% with the atoms relaxed, at 0 K", "program": "dft", "known_error": "In our tests of r²SCAN on semiconductors and insulators without moments, the bulk modulus was typically 6% from the measured one (167 crystals), and the shear modulus 4%, mostly too high (57)."}, "notes": ["The constants are the independent ones, in Voigt's notation, with x along a and y in the plane of a and b.", "The first three moduli are a polycrystal's, as Hill's means of Reuss's and Voigt's bounds, and they give the sound speeds and the Debye temperature. The hydrostatic bulk modulus is a single crystal's, in the limit of zero pressure. The minimum conductivity is Cahill's estimate of what vibrations alone would carry in the same solid fully disordered, at high temperature, and isn't the crystal's.", "An elastically stable crystal can still have unstable vibrations.", "The values leave out spin–orbit coupling.", "The remaining notes are on the crystal's structure and ground state.", "With spin–orbit coupling a gap in r²SCAN is usually too narrow, so it needn't be nearer the real one than the gap without."], "caution": "Some of these results are doubtful; see the notes after them.", "structure": {"cell": {"a": 5.569, "b": 6.676, "c": 6.923, "alpha": 106.25, "beta": 108.14, "gamma": 101.09}, "sites": [["Ca", "2i", 0.1677, 0.1047, 0.3208], ["Bi", "2i", 0.3918, 0.7286, 0.9488], ["P", "2i", 0.2009, 0.6671, 0.3808], ["O", "2i", 0.0202, 0.2307, 0.6075], ["O", "2i", 0.0869, 0.4234, 0.2302], ["O", "2i", 0.2484, 0.9991, 0.9628], ["O", "2i", 0.3775, 0.8036, 0.2984], ["O", "2i", 0.39, 0.6886, 0.6078]], "relaxed_in": "r²SCAN", "starting_structure": "a guess, made by putting other elements into another crystal's structure, and relaxing or resizing it with learned potentials"}, "values": {"bulk_modulus_GPa": 55.8, "shear_modulus_GPa": 29.6, "young_modulus_GPa": 75.4, "poisson_ratio": 0.27, "elastically_stable": true, "elastic_constants_GPa": {"C11": 94.6, "C12": 34.4, "C13": 25.9, "C22": 114, "C23": 31.0, "C33": 140, "C44": 38.8, "C55": 34.9, "C66": 35.0, "C14": 1.3, "C15": -1.7, "C16": 10.5, "C24": 9.7, "C25": 10.9, "C26": -9.1, "C34": -7.4, "C35": -25.8, "C36": 18.2, "C45": 25.1, "C46": 6.6, "C56": 8.3}, "density_g_per_cm3": 5.35, "hydrostatic_bulk_modulus_GPa": 52.7, "bulk_modulus_bounds_GPa": [52.7, 59.0], "shear_modulus_bounds_GPa": [20.3, 38.9], "universal_anisotropy_index": 4.7, "bulk_over_shear_modulus": 1.89, "young_moduli_along_x_y_z_GPa": [76.6, 72.6, 77.0], "linear_compressibilities_along_x_y_z_per_TPa": [8.45, 3.09, 7.45], "longitudinal_sound_speed_km_per_s": 4.22, "transverse_sound_speed_km_per_s": 2.35, "mean_sound_speed_km_per_s": 2.62, "debye_temperature_K": 324, "minimum_lattice_thermal_conductivity_W_per_m_K": 0.86}, "ground_state": {"method": "r²SCAN", "program": "dft", "energy_above_hull_meV_per_atom": 0, "magnetic_order": "none"}, "notes_on_the_results": {"notes": ["The crystal is so anisotropic that its polycrystal's shear modulus, and what follows from that, is only a rough guide.", "The remaining notes are on the crystal's structure and ground state.", "Without spin–orbit coupling, a wide gap in r²SCAN of an oxide of Bi is typically within about 10% of the measured edge of absorption."]}, "run_times": {"this_property": ["r²SCAN relaxation in a fixed cell for the elastic constants, 13 runs (16 atoms, 96 k-points): from 14 s (2 steps) to 45 s (7 steps) on 16 vCPUs (AMD EPYC), summing to 5.7 min."]}}